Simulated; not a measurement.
{"formula": "Tl3TiOF5", "space_group": "P1", "property": "phonon spectrum", "method": {"name": "harmonic phonons by finite displacements in r²SCAN", "program": "Our DFT code for the forces and phonopy 4.13 for the interpolation, with our own scripts for the force constants and sums", "known_error": "In our tests of r²SCAN, 11 of 136 crystals with a measured structure had an imaginary mode, and in 7 crystals whose lowest mode was at 20i to 73i cm⁻¹, VASP's lay within 9 cm⁻¹ of it."}, "notes": ["The force constants are from frozen waves at 8 distinct wavevectors, on a superlattice that is at least 12 Å across.", "The LO–TO splitting is from Born charges and ε∞ found by perturbation theory in our DFT code with r²SCAN.", "The optical frequencies at Γ are without the shift of the longitudinal modes.", "The zone's boundary is listed only where a wave doubles the cell.", "The dispersion's lines are in the reciprocal axes of the conventional cell, and run from Γ up to the wave that doubles the primitive cell. A point with * is interpolated, which is least sure for the lowest branches, and can make a real mode imaginary. At ζ = 0 the longitudinal modes have their shift for that direction.", "A negative frequency is an imaginary one.", "Wavevectors q are in the reciprocal axes of the conventional cell.", "The vibrations are calculated without spin–orbit coupling, which can shift them with such heavy atoms.", "The remaining notes are on the crystal's structure and ground state.", "In a wide-gap oxide of Ti, V, Nb, Ta, Mo or W, the gap in r²SCAN is typically 0 to 15% below the measured edge of absorption, by our tests."], "caution": "Some of these results are doubtful; see the notes after them.", "structure": {"cell": {"a": 6.014, "b": 6.119, "c": 6.61, "alpha": 64.4, "beta": 63.58, "gamma": 60.93}, "sites": [["Tl", "1a", 0, 0, 0], ["Tl", "1a", 0.2285, 0.2534, 0.2861], ["Tl", "1a", 0.477, 0.52, 0.5585], ["Ti", "1a", 0.7595, 0.7709, 0.7658], ["O", "1a", 1.0018, 0.9044, 0.6442], ["F", "1a", 0.4627, 0.606, 0.916], ["F", "1a", 0.4771, 0.046, 0.9048], ["F", "1a", 0.6192, 0.9245, 0.505], ["F", "1a", 0.8355, 0.5791, 0.0596], ["F", "1a", 0.9813, 0.4615, 0.6578]], "relaxed_in": "r²SCAN", "starting_structure": "a guess, made by putting other elements into another crystal's structure, and relaxing or resizing it with learned potentials"}, "values": {"has_imaginary_modes": true, "most_imaginary_frequency_cm-1": -12, "most_imaginary_at": "q = (0, 1/2, 0)", "highest_frequency_cm-1": 836, "optical_frequencies_at_gamma_cm-1": [42, 46, 52, 54, 55, 60, 68, 81, 83, 91, 109, 118, 158, 168, 188, 243, 248, 257, 281, 286, 299, 306, 403, 457, 478, 504, 781], "highest_longitudinal_frequency_at_gamma_cm-1": 836, "frequencies_at_zone_boundary_cm-1": {"q = (0, 1/2, 0)": [-12, 28, 32, 33, 39, 46, 54, 55, 61, 74, 90, 93, 99, 110, 118, 170, 172, 190, 245, 259, 270, 274, 298, 310, 320, 395, 485, 495, 530, 790], "q = (0, 0, 1/2)": [2, 25, 29, 36, 38, 42, 53, 60, 66, 73, 78, 87, 89, 107, 113, 164, 177, 185, 243, 251, 268, 278, 293, 310, 324, 397, 473, 498, 541, 792], "q = (1/2, 0, 0)": [17, 29, 35, 37, 41, 47, 48, 57, 60, 74, 83, 88, 91, 107, 127, 159, 178, 184, 240, 262, 268, 281, 295, 315, 325, 392, 480, 498, 522, 805], "q = (0, 1/2, 1/2)": [19, 20, 31, 35, 36, 41, 47, 53, 61, 71, 78, 88, 98, 106, 115, 155, 173, 180, 248, 264, 271, 285, 292, 317, 324, 422, 469, 494, 506, 783], "q = (1/2, 1/2, 1/2)": [21, 25, 36, 36, 39, 49, 50, 57, 61, 69, 86, 88, 94, 115, 128, 157, 181, 186, 248, 252, 275, 286, 294, 303, 322, 392, 471, 499, 529, 810], "q = (1/2, 0, 1/2)": [21, 24, 34, 36, 38, 42, 49, 52, 56, 61, 75, 79, 98, 106, 110, 157, 174, 180, 247, 263, 275, 284, 293, 319, 329, 419, 461, 497, 511, 790], "q = (1/2, 1/2, 0)": [27, 31, 34, 38, 39, 43, 46, 50, 55, 69, 81, 84, 95, 108, 114, 153, 171, 182, 251, 258, 269, 289, 295, 305, 327, 413, 456, 478, 523, 803]}, "dispersion_cm-1": {"(ζ, 0, 0)": {"ζ = 0": [0, 0, 0, 43, 47, 52, 54, 55, 60, 68, 83, 88, 108, 118, 139, 167, 170, 188, 243, 251, 259, 284, 289, 306, 309, 403, 471, 490, 534, 813], "ζ = 1/4*": [15, 20, 35, 41, 45, 47, 50, 55, 60, 69, 80, 87, 102, 110, 136, 165, 173, 184, 241, 258, 263, 281, 292, 310, 318, 397, 476, 494, 529, 809], "ζ = 1/2": [17, 29, 35, 37, 41, 47, 48, 57, 60, 74, 83, 88, 91, 107, 127, 159, 178, 184, 240, 262, 268, 281, 295, 315, 325, 392, 480, 498, 522, 805]}, "(0, ζ, 0)": {"ζ = 0": [0, 0, 0, 44, 47, 52, 54, 55, 60, 79, 83, 90, 108, 118, 133, 161, 171, 188, 243, 250, 258, 285, 287, 305, 306, 403, 474, 498, 542, 790], "ζ = 1/4*": [13, 18, 31, 35, 43, 48, 51, 54, 65, 72, 85, 90, 104, 111, 127, 166, 173, 188, 244, 257, 260, 280, 294, 308, 313, 398, 479, 497, 536, 790], "ζ = 1/2": [-12, 28, 32, 33, 39, 46, 54, 55, 61, 74, 90, 93, 99, 110, 118, 170, 172, 190, 245, 259, 270, 274, 298, 310, 320, 395, 485, 495, 530, 790]}, "(0, 0, ζ)": {"ζ = 0": [0, 0, 0, 44, 47, 53, 54, 58, 60, 70, 82, 91, 109, 118, 134, 159, 172, 191, 243, 248, 258, 284, 288, 300, 315, 403, 458, 499, 552, 790], "ζ = 1/4*": [12, 17, 31, 38, 42, 46, 53, 59, 66, 68, 80, 89, 99, 109, 125, 162, 174, 187, 242, 250, 264, 280, 293, 304, 320, 399, 467, 499, 547, 791], "ζ = 1/2": [2, 25, 29, 36, 38, 42, 53, 60, 66, 73, 78, 87, 89, 107, 113, 164, 177, 185, 243, 251, 268, 278, 293, 310, 324, 397, 473, 498, 541, 792]}}, "density_of_states": {"bin_width_cm-1": 50, "percent_of_modes": [22, 21, 8, 10, 3, 14, 7, 1, 2, 6, 4, 0, 0, 0, 0, 2, 1], "percent_imaginary": 0.1}, "mean_frequency_cm-1": null, "zero_point_energy_meV_per_atom": null, "vibrational_entropy_J_per_K_mol_atoms": null, "isochoric_heat_capacity_J_per_K_mol_atoms": null}, "ground_state": {"method": "r²SCAN", "program": "our DFT code", "energy_above_hull_meV_per_atom": 0, "magnetic_order": "none"}, "notes_on_the_results": {"notes": ["There are imaginary modes at 1 of the 8 wavevectors that were calculated. The lowest calculated mode is 12i cm⁻¹ at q = (0, 1/2, 0). It has 65% of its kinetic energy on Tl and 35% on F. F moves furthest. So the crystal would probably distort at 0 K, unless zero-point motion prevents it. Heat can make such a structure stable, which harmonic phonons can't show.", "The sums over the modes don't count as values, since they need every mode to be real. With every imaginary mode taken as a real one of the same size, the sums over the zone give a mean frequency of 204 cm⁻¹, a zero-point energy of 37.9 meV per atom, and at 298 K an entropy of 38.3 and a heat capacity of 22.2 J/(K·mol of atoms). The lowest gap in the spectrum runs from 146 to 153 cm⁻¹."]}, "run_times": {"this_property": ["Our DFT code, r²SCAN single point, 280 runs: from 16 s (10 atoms, 4×4×4 k-mesh) to 51 s (20 atoms, 32 k-points) on 4 vCPUs (Intel Xeon), summing to 2.7 h.", "Our DFT code, r²SCAN DFPT permittivity and Born charges with their ground state (10 atoms, 60 k-points, further k-points of its own for the field's response): 11 s on 16 vCPUs (Intel Xeon).", "phonopy, phonon spectrum and thermal properties from given force constants (10 atoms): 5 s on 4 vCPUs (AMD EPYC).", "phonopy, phonon density of states from given force constants (10 atoms): 3 s on 4 vCPUs (AMD EPYC).", "phonopy, phonon dispersion from given force constants (10 atoms): 2 s on 4 vCPUs (AMD EPYC).", "Together these used 11 vCPU-hours."]}}